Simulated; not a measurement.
{"formula": "Fr2U2S5", "space_group": "Cmce", "property": "effective masses", "method": {"name": "r²SCAN+rVV10 without spin–orbit coupling or phonons, as the bare bands' conductivity masses, averaged over each edge's carriers at 300 K", "program": "The DFT code and BoltzTraP2 26.3.1"}, "notes": ["A carrier's mass is the harmonic mean over directions.", "The distance to the next band is the least at one k-point, among the states within 0.1 eV of the edge.", "The masses are averaged over magnetic domains.", "The moments are held in their order, which a real crystal may have lost at 300 K. Another order, even of nearly the same energy, can halve or double a heavy mass.", "Values are capped at 50 mₑ. A heavier mass is only rough, and the interpolation's noise can make it far too light.", "In reality an actinide's 5f bands are much changed by spin–orbit coupling and by correlation, which are left out, so the figures for any edge that is made of them are only a rough guide.", "The remaining notes are on the crystal's structure and ground state.", "Nearly all the compounds of Fr from which the hull is built are copies of like elements' compounds, so a missing competing phase is likelier than usual.", "A partly filled 5f shell has several states in r²SCAN, and a calculation can end in one that is up to 0.1 eV per atom above the lowest, with another gap and another ranking of the magnetic orders.", "The ground state's moments on uranium are the spins alone, without the orbital moments that spin–orbit coupling brings. The real moments on uranium, and their order, may be quite different, or they may vanish.", "r²SCAN puts the filled 5f levels of uranium too high and the empty ones too low, so the real gap may be much wider than r²SCAN's.", "With spin–orbit coupling a gap in r²SCAN+rVV10 is usually too narrow, so it needn't be nearer the real one than the gap without.", "r²SCAN+rVV10 can choose the wrong magnetic order, or give one to a crystal that really has none."], "caution": "Some of these results are doubtful; see the notes after them.", "structure": {"cell": {"a": 17.064, "b": 7.709, "c": 7.716}, "sites": [["Fr", "8d", 0.2086, 0, 0], ["U", "8f", 0, 0.1643, 0.3358], ["S", "4a", 0, 0, 0], ["S", "16g", 0.0996, 0.1431, 0.643]], "relaxed_in": "r²SCAN+rVV10", "starting_structure": "a guess, made by putting other elements into another crystal's structure, with its cell estimated from like compounds, by learned potentials and a fit to DFT's volumes"}, "values": {"electron_mass_mₑ": 9.3, "electron_masses_by_direction_mₑ": {"along b": 6.3, "along c": 6.5, "along a": "over 50"}, "electron_density_of_states_mass_mₑ": 5.8, "effective_density_of_conduction_states_at_300_K_per_cm3": 3.5e+20, "distance_to_the_next_conduction_band_of_its_spin_eV": 0.0, "hole_mass_mₑ": 11, "hole_masses_by_direction_mₑ": {"along b": 7.8, "along c": 7.9, "along a": "over 50"}, "hole_density_of_states_mass_mₑ": 6.4, "effective_density_of_valence_states_at_300_K_per_cm3": 4.1e+20, "distance_to_the_next_valence_band_of_its_spin_eV": 0.05}, "ground_state": {"method": "r²SCAN+rVV10", "program": "dft", "energy_above_hull_meV_per_atom": 0, "magnetic_order": "antiferromagnetic"}, "notes_on_the_results": {"notes": ["Electrons: 6.35 mₑ along b, 6.46 along c and 100 along a, with a harmonic mean of 9.32. Their density-of-states mass, with all bands and valleys, is 5.84 mₑ. At the edge's own wavevector, the next band of its spin lies 0.15 eV higher. Among the states within 0.1 eV of the edge, that vertical distance falls to zero.", "Holes: 7.80 mₑ along b, 7.89 along c and 69 along a, with a harmonic mean of 11.1. Their density-of-states mass, with all bands and valleys, is 6.43 mₑ. At the edge's own wavevector, the next band of its spin lies 0.14 eV lower. Among the states within 0.1 eV of the edge, that vertical distance falls to about 0.05 eV.", "The gap of these bands, 0.71 eV, is well under HSE06's, 1.97, so their edges may be other states than the real ones, or have other shapes.", "The magnetic cell is twice as large as the crystal's primitive cell. That folds the bands, so the next band can be the same one, brought from another wavevector.", "The remaining notes are on the crystal's structure and ground state.", "The ground state's band edges weren't searched for again with spin–orbit coupling, so its gap with that may be too wide."], "on_the_method": {"known_error": "We have no test on magnets or on bands as narrow as its electrons' and holes', whose masses depend strongly on the functional, and whose real carriers often hop as small polarons."}}, "run_times": {"this_property": ["r²SCAN+rVV10 single point with band energies, 6 runs (36 atoms, 144 k-points, spin-polarised): from 13 min (bands at 160 k-points) to 35 min (bands at 196 k-points) on 32 vCPUs, summing to 1.9 h.", "BoltzTraP2, band interpolation and Boltzmann transport (36 atoms, 40 bands, 203 irreducible k-points): 5 s on 4 vCPUs (AMD EPYC).", "Together these used 62 vCPU-hours."]}}